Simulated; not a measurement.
{"property": "local vibrational modes of a defect", "host": "SiGe, ordered as zinc blende (the real alloy is random)", "formula": "SiGe", "defect": "a vacancy of Ge paired with an interstitial O", "symbol": "v_Ge–O_i", "charge": "0", "space_group_of_the_host": "F-43m", "series": ["Local modes of an interstitial O paired with another defect, in SiGe, ordered as zinc blende (the real alloy is random)", "Local modes of v_Ge–O_i in SiGe, ordered as zinc blende (the real alloy is random), by charge", "Local modes of v_Ge–O_i(0) across hosts"], "method": "Every value is calculated by DFT, and not measured, in the plane-wave PAW program VASP 6.6.1, and is in the meta-GGA r²SCAN unless it's under another method's name. The cell has 64 sites, on the lattice of r²SCAN in our DFT code, with a shifted 2×2×2 k-mesh, a cutoff of 500 eV and the PAW files Ge_d, O_GW_new and Si. Each run began with a rough one in PBEsol. The form and spin that it starts from were the lowest at this charge in HSE06, in a search of many sites, shapes and spins in our DFT code, on an earlier build, in which this charge is stable for some Fermi levels. That leaves out states whose carrier spreads into the host's bands. Such a search misses a lower form in about 4% of cases. r²SCAN relaxed that start, and moved the light atom (O#1) by ±0.02 Å along three axes. The other force constants began as the perfect supercell's in r²SCAN, with guessed springs for new bonds. Those that a local mode needs were then calculated, by further moves along it, until at least 95% of it lay along calculated moves. That analysis is by our own code. To compare methods, r²SCAN, the screened hybrid HSE06 and the GGAs PBEsol and RPBE were each set to relax the defect in a cell of 64 sites with one k-point, and to move it there along the highest of those modes, up to three (only the highest of a degenerate set), allowing for a small change in their shape. All keep that one lattice. Each method's own would change its values. There is no dispersion term, spin–orbit coupling, temperature or zero-point expansion of the lattice.", "lab_check": "For modes of heavier atoms, r²SCAN passed a check against 45 measured lines in semiconductors, with none in an oxide. It found no mode for one. Its harmonic values of the rest were 2.0% off on average and 9% at worst, and its changes between defects in one host were 8% off, with the right sign in 269 of the 270 that were over 3%. HSE06 was about 2% off, and PBEsol and RPBE 3 to 4% too low. Over both H and heavier atoms, 45 isotope shifts were 4.6% off. Most of the measured lines were read in abstracts, reviews and tables, and no mode in a gap of the host's bands was among them.", "known_error": "No larger cell was tried in this host. In silicon, a cell of this size with this k-mesh mostly gave wavenumbers up to 3% lower than one of 216 sites, and another structure for H beside Pt or Ag. Harder PAW files at 950 eV changed 115 defects' modes by 0.5% on average and 7% at most. Moving every atom changed three defects' by at most 0.2%. A mode near a band's edge can count as local in one cell and not in another, and one can be missed if it's weakly localised, above all in a gap, or if it lies mostly on a displaced neighbour. Under 1,000 cm⁻¹ HSE06's values, which come from its forces, are now and then rough. ", "definitions": "A local mode here lies outside the perfect crystal's phonon bands (over 1% above their top, or in a gap and 2.5% clear of them), and has at least 30% of its kinetic energy on the light atoms and their neighbours. The defect's other atoms may have modes of their own, which are given apart, and only where they were calculated and lie over 2% above the bands. The point group is that of the atoms within about 3 Å of the defect, to 0.05 Å. Modes that it makes degenerate are given as one, at their mean, since the cell's shape and its k-points can split them, and can lower the point group too. Wavenumbers are harmonic unless they're called anharmonic, and are for each element's commonest isotope. Whether a mode shows in infrared absorption or Raman scattering isn't calculated. A light atom's force constants and own wavenumbers are with every other atom held, along its three principal axes, and aren't lines of a spectrum. Its quartiles are those of the wavenumbers among which its kinetic energy along that axis is shared once all atoms move. Inside the host's bands these are rough, since they rest mostly on the perfect crystal's force constants, and are no sharp lines. A small v is a vacancy.", "notes": ["The perfect host's force constants were calculated with the PAW file Ge_d_GW in place of Ge_d."], "structure_in_r²SCAN": {"shape": "One O lies between the sites, with 2 Si at 1.68 to 1.69 Å. A 4-fold site of Ge is empty, 1.15 Å from the O.", "point_group": "C2v", "atoms_Å": {"O#1": "0.000 0.000 0.000", "Si#2": "-0.395 1.158 -1.158", "Si#3": "-0.395 -1.159 1.159", "Ge#4": "-1.668 2.791 0.034", "Ge#5": "-1.668 -2.791 -0.034", "Ge#6": "-1.668 -0.033 -2.791", "Ge#7": "-1.668 0.034 2.791"}, "largest_force_left_eV/Å": 0.007}, "electrons_in_r²SCAN": {"net_spin_μB": 0, "least_gap_within_one_spin_at_the_k_point_eV": 0.47, "energies_of_other_net_spins_above_it_unrelaxed_with_64_sites_and_one_k_point_eV": {"2 μB": 0.69}}, "top_of_the_host's_phonon_bands_in_r²SCAN": "416 cm⁻¹, from the force constants of a perfect cell of 216 sites.", "local_modes": [{"r²SCAN_wavenumber_cm⁻¹": 848, "degeneracy": 1, "lies": "104% above the host's phonon bands", "motion": "O#1 moves to and fro between Si#2 and Si#3, lengthening one distance as it shortens the other: an asymmetric stretch.", "shares_of_its_kinetic_energy": {"O#1": 0.78, "Si#2": 0.11, "Si#3": 0.11}, "moves_for_a_longest_of_1": {"O#1": "0.00 -0.71 0.71", "Si#2": "-0.08 0.19 -0.19", "Si#3": "0.08 0.19 -0.19"}, "changes_of_bonds_with_those_moves": {"O#1–Si#2": 1.26, "O#1–Si#3": -1.25}, "direction_of_O#1's_move": "0° from a ⟨110⟩ direction", "isotopes_in_r²SCAN": [{"change": "¹⁸O in place of ¹⁶O at O#1", "wavenumber_cm⁻¹": 810, "shift_cm⁻¹": -37.6}], "by_method_with_64_sites_and_one_k_point_cm⁻¹": {"r²SCAN": 844, "HSE06": 848, "PBEsol": 813, "RPBE": 790}, "methods'_range_as_%_of_their_mean": 7.0}, {"r²SCAN_wavenumber_cm⁻¹": 535, "degeneracy": 1, "lies": "29% above the host's phonon bands", "motion": "It's mostly a motion of other atoms, with under a tenth of its kinetic energy on O#1.", "shares_of_its_kinetic_energy": {"Si#2": 0.45, "Si#3": 0.45, "O#1": 0.09}, "moves_for_a_longest_of_1": {"O#1": "0.59 0.00 0.00", "Si#2": "-0.24 0.69 -0.68", "Si#3": "-0.25 -0.68 0.69"}, "changes_of_bonds_with_those_moves": {"O#1–Si#2": 1.14, "O#1–Si#3": 1.14}, "isotopes_in_r²SCAN": [{"change": "¹⁸O in place of ¹⁶O at O#1", "wavenumber_cm⁻¹": 533, "shift_cm⁻¹": -2.6}], "by_method_with_64_sites_and_one_k_point_cm⁻¹": {"r²SCAN": 539, "HSE06": 545, "PBEsol": 519, "RPBE": 512}, "methods'_range_as_%_of_their_mean": 6.4}, {"r²SCAN_wavenumber_cm⁻¹": 423, "degeneracy": 1, "lies": "2% above the host's phonon bands", "motion": "It's mostly a motion of other atoms, with under a tenth of its kinetic energy on O#1.", "shares_of_its_kinetic_energy": {"Si#3": 0.4, "Si#2": 0.24, "Ge#7": 0.04, "Ge#5": 0.04, "O#1": 0.03, "Ge#6": 0.03, "Ge#4": 0.03}, "moves_for_a_longest_of_1": {"O#1": "0.00 0.27 0.27", "Si#2": "0.00 -0.54 -0.55", "Si#3": "0.01 -0.71 -0.70", "Ge#4": "-0.06 0.10 0.11", "Ge#5": "0.07 0.13 0.13", "Ge#6": "0.05 0.11 0.10", "Ge#7": "-0.08 0.13 0.13"}, "isotopes_in_r²SCAN": [{"change": "¹⁸O in place of ¹⁶O at O#1", "wavenumber_cm⁻¹": 422, "shift_cm⁻¹": -0.8}], "by_method_with_64_sites_and_one_k_point_cm⁻¹": {"r²SCAN": 426, "HSE06": 434, "PBEsol": 411, "RPBE": 418}, "methods'_range_as_%_of_their_mean": 5.5}, {"r²SCAN_wavenumber_cm⁻¹": 422, "degeneracy": 1, "lies": "2% above the host's phonon bands", "motion": "It's mostly a motion of other atoms, with under a tenth of its kinetic energy on O#1.", "shares_of_its_kinetic_energy": {"Si#2": 0.39, "Si#3": 0.25, "Ge#4": 0.04, "Ge#6": 0.04, "Ge#5": 0.03, "Ge#7": 0.03}, "moves_for_a_longest_of_1": {"Si#2": "0.00 -0.71 -0.71", "Si#3": "-0.01 0.57 0.56", "Ge#4": "-0.06 0.15 0.11", "Ge#5": "-0.05 -0.13 -0.08", "Ge#6": "0.06 0.11 0.15", "Ge#7": "0.05 -0.08 -0.13"}}, {"r²SCAN_wavenumber_cm⁻¹": 255, "degeneracy": 1, "lies": "in the gap between the host's phonon bands, from 244 to 345 cm⁻¹", "shares_of_its_kinetic_energy": {"O#1": 0.49, "Ge#6": 0.08, "Ge#4": 0.07, "Ge#5": 0.07, "Ge#7": 0.07, "Si#2": 0.03, "Si#3": 0.02}, "moves_for_a_longest_of_1": {"O#1": "1.00 -0.01 0.01", "Si#2": "0.13 -0.09 0.09", "Si#3": "0.13 0.07 -0.07", "Ge#4": "-0.10 0.15 0.02", "Ge#5": "-0.10 -0.14 -0.02", "Ge#6": "-0.10 -0.02 -0.15", "Ge#7": "-0.10 0.02 0.14"}, "direction_of_O#1's_move": "1° from a ⟨100⟩ direction", "isotopes_in_r²SCAN": [{"change": "¹⁸O in place of ¹⁶O at O#1", "no_value": "It then mixes with other modes, or no longer counts as local."}]}], "light_atoms_in_r²SCAN": [{"atom": "O#1", "neighbours_Å": {"Si#2": 1.685, "Si#3": 1.685}, "angle_between_them_°": 153, "principal_axes": [{"axis": "0.00 -0.71 0.71", "force_constant_eV/Å²": 33.5, "own_wavenumber_cm⁻¹": 755, "quartiles_cm⁻¹": [850, 850, 850]}, {"axis": "1.00 0.00 0.00", "force_constant_eV/Å²": 4.86, "own_wavenumber_cm⁻¹": 287, "quartiles_cm⁻¹": [220, 260, 260]}, {"axis": "0.00 0.71 0.71", "force_constant_eV/Å²": 2.68, "own_wavenumber_cm⁻¹": 213, "quartiles_cm⁻¹": [190, 200, 230]}]}], "bonds_by_method_with_64_sites_and_one_k_point_Å": {"mean from O#1 to Si#2 and Si#3": {"r²SCAN": 1.686, "HSE06": 1.685, "PBEsol": 1.698, "RPBE": 1.708}}, "host_crystal": {"primitive_cell_Å": ["2.7734 -2.7734 0.0000", "-2.7734 0.0000 -2.7734", "2.7734 2.7734 0.0000"], "supercell_matrices": {"64 sites": [[2, 4, 2], [2, 0, 2], [2, 0, -2]]}}, "run_times": ["r²SCAN relaxation, force constants and local modes, in VASP, in the small cell, on a 2×2×2 k-mesh (64 atoms): 7,335 s on 32 vCPUs (Intel Xeon).", "r²SCAN relaxation and displacements, in VASP, in the small cell (64 atoms): 1,070 s on 16 vCPUs (AMD EPYC).", "HSE06 relaxation and displacements, in VASP, in the small cell (64 atoms): 2,397 s on 32 vCPUs (AMD EPYC).", "PBEsol relaxation and displacements, in VASP, in the small cell (64 atoms): 676 s on 16 vCPUs (Intel Xeon).", "RPBE relaxation and displacements, in VASP, in the small cell (64 atoms): 619 s on 16 vCPUs (AMD EPYC).", "r²SCAN single point at another spin, in VASP, in the small cell (64 atoms): 203 s on 16 vCPUs (AMD EPYC)."]}